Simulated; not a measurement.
{"formula": "Sr(AsF6)(BF4)", "space_group": "Pnma", "property": "Bader charges", "method": {"name": "r²SCAN, with Bader's analysis of the density", "program": "our DFT code", "known_error": "In our tests on over 100 crystals, our DFT code's and VASP's mean charges of an element differed by 0.01 e in the median, and by about 0.3 e at most, in perchlorates, where our DFT code's match a calculation with all the electrons."}, "notes": ["Sites are numbered by element in the order of the structure's list, and are given only where an element's atoms differ by 0.05 e or more.", "A Bader charge is not an oxidation state: in a salt it's usually smaller, and in an alloy it also counts how the atoms share the space.", "Our own script averages the atoms' charges, and gives any maximum of the density on a bond between two like atoms of a non-metal or metalloid to those atoms.", "The remaining notes are on the crystal's structure and ground state.", "The gap of a halide in r²SCAN is typically 25 to 35% too narrow, by our tests."], "structure": {"cell": {"a": 10.193, "b": 6.051, "c": 11.498}, "sites": [["Sr", "4c", 0.2354, 0.25, 0.1131], ["B", "4c", 0.3616, 0.25, 0.4288], ["As", "4c", 0.4819, 0.25, 0.8043], ["F", "4c", -0.0016, 0.25, 0.0688], ["F", "4c", 0.0781, 0.25, 0.8174], ["F", "4c", 0.3198, 0.25, 0.3129], ["F", "4c", 0.386, 0.25, 0.9293], ["F", "8d", 0.0799, 0.0454, 0.6326], ["F", "8d", 0.1193, 0.5463, 0.245], ["F", "8d", 0.1868, 0.5627, 0.9854]], "relaxed_in": "r²SCAN", "starting_structure": "a guess, made by putting other elements into another crystal's structure, and relaxing or resizing it with learned potentials"}, "values": {"mean_charges_e": {"Sr": 1.81, "B": 2.53, "As": 3.29, "F": -0.76}, "charges_of_unlike_sites_e": {"F1": -0.85, "F2": -0.67, "F3": -0.86, "F4": -0.7, "F5": -0.71, "F6": -0.71, "F7": -0.85}, "mean_basin_volumes_Å3": {"Sr": 16.3, "B": 1.0, "As": 5.0, "F": 14.9}}, "ground_state": {"method": "r²SCAN", "program": "our DFT code", "energy_above_hull_meV_per_atom": 0, "magnetic_order": "none"}, "notes_on_the_results": {"notes": ["The basins leave out 3% of the cell, where the density is under 0.001 electrons per bohr³."]}, "run_times": {"this_property": ["Our DFT code, r²SCAN single point with Bader charges (52 atoms, 60 k-points): 40 s on 16 vCPUs (AMD EPYC)."]}}